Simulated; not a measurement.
{"property": "how strain changes a point defect's energies", "host": "germanium", "formula": "Ge", "defect": "S on a site of Ge paired with S on a site of Ge", "symbol": "S_Ge–S_Ge", "method": "Plane-wave PAW DFT, in a supercell of 256 sites with one k-point away from Γ, Gaussian smearing of 0.01 eV and no symmetry, at 0 K and without vibrations, dispersion or spin–orbit coupling. Each charge starts from its own lowest site, structure and spin, which a search of many sites, rebonded shapes and random moves had found in r²SCAN and HSE06, without strain and with an older build. HSE06 relaxed the atoms to 0.005 eV/Å without strain, and to 0.01 at each strain of the series. DD-r²SCAN and r²SCAN each moved the atoms again, without strain. Each method has its own lattice and elastic constants, and its cutoff's middle is 390 eV in HSE06, 450 eV in DD-r²SCAN and 450 eV in r²SCAN. DD-r²SCAN is a dielectric-dependent global hybrid on r²SCAN, whose 5.8% of exact exchange is the inverse of r²SCAN's optical permittivity. Each relaxed cell was searched for lower electronic states. A strained one starts from the unstrained structure and magnetic order, so another form may come lower under strain. Dipoles come from the stress less the perfect supercell's, averaged over the defect's own symmetry. Charged formation energies have Kumagai and Oba's correction, with r²SCAN's static permittivity and its slope in the strain. Their dipoles take the band edge's own slope, in place of the program's estimated offset.", "known_error": "Against measurements, and as a share of their mean size, HSE06 missed the volumes of 12 dopants in Si, Ge, GaAs and diamond by 20% on average, the pressure shifts of 16 levels in Si, Ge, GaAs and InP by 19%, and the traceless dipoles of 6 defects in Si and diamond by 26%, with every clear sign right. Most of those levels' shifts are largely the band's own. No other host was checked, and so no oxide or nitride.", "definitions": "Strain and stress are positive in tension. The conventional cell's a lies along x and its b in the plane of x and y, and tensors are listed as xx, yy, zz, yz, xz and xy. The elastic dipole is minus the formation energy's slope in the strain, with the atoms' chemical potentials fixed. The relaxation volume is that energy's slope in the pressure, where 1 Å³ is 6.24 meV/GPa. It's the crystal's change of volume at a fixed number of sites. An atom's listed neighbours are only its nearest, and may leave out bonds that are over about a tenth longer. A charged defect's values depend on where its electrons go, and have the Fermi level tied to the valence band's top unless they name the conduction band. Where a strain splits either edge, dipoles and slopes take its mean, while the series takes the highest valence state and the lowest conduction one. Germanium's gap and conduction edge are taken at L, as in the real crystal, though a method can put Γ lower. Under biaxial strain the crystal is a film on the named plane with a free face, and under uniaxial stress a bar along the named direction with free sides, both by linear elasticity. Slopes are for the printed orientation under each equivalent plane or direction. The series takes at each sign the one that lowers the energy most, as if the defect could turn.", "notes": ["In this host relaxation volumes, and the slopes that follow from them, depend on the supercell's size. In r²SCAN a larger supercell changed 9 of 13 tested states' relaxation volumes in this host by 12 to 36%."], "host_crystal": {"space_group": "Fd-3m", "a_b_c_Å": {"HSE06": [5.686, 5.686, 5.686], "DD-r²SCAN": [5.667, 5.667, 5.667], "r²SCAN": [5.676, 5.676, 5.676]}, "volume_per_atom_Å3": {"HSE06": 22.98, "DD-r²SCAN": 22.75, "r²SCAN": 22.86}, "bulk_modulus_GPa": {"HSE06": 72, "DD-r²SCAN": 74, "r²SCAN": 72}, "elastic_constants_in_HSE06_GPa": {"C11": 128, "C12": 44, "C44": 68}, "band_gap_eV": {"HSE06": 0.74, "DD-r²SCAN": 0.67, "r²SCAN": 0.43}, "gap_under_pressure_meV_per_GPa": {"HSE06": 50.6, "DD-r²SCAN": 48.3, "r²SCAN": 46.5}, "dipole_to_add_per_unit_charge_for_the_conduction_band_in_HSE06_eV": [3.7, 3.7, 3.7, 0.0, 0.0, 0.0]}, "states": [{"charge": 2, "net_spin_μB": 0, "structure_in_HSE06": {"point_group_within_0.04_Å": "-3m", "in_words": "One S has 3 Ge at 2.39 Å, and lies 0.39 Å from a site of Ge, which in the perfect crystal has 4 neighbours at a mean 2.46 Å. A second has the same distances.", "nearest_atoms_Å": ["S 0.94 0.94 0.94", "S -0.94 -0.94 -0.94", "Ge 0.63 -2.21 -2.21", "Ge 2.21 2.21 -0.63", "Ge -2.21 0.63 -2.21", "Ge 2.21 -0.63 2.21", "Ge -0.63 2.21 2.21", "Ge -2.21 -2.21 0.63"]}, "Bader_charges_and_volumes_in_HSE06": "S -0.84 e and 27.5 Å³; S -0.84 e and 27.5 Å³", "elastic_dipole_eV": {"HSE06": [2.1, 2.1, 2.1, 6.0, 6.0, 6.0], "DD-r²SCAN": [2.6, 2.6, 2.6, 6.0, 6.0, 6.0], "r²SCAN": [2.7, 2.7, 2.7, 5.8, 5.8, 5.8]}, "relaxation_volume_Å3": {"HSE06": 4.7, "DD-r²SCAN": 5.6, "r²SCAN": 6.1}, "relaxation_volume_with_the_Fermi_level_at_the_conduction_band_Å3": {"HSE06": 20.9, "DD-r²SCAN": 21.1, "r²SCAN": 21.0}, "slopes_of_the_formation_energy": {"meV_per_%_of_biaxial_strain": {"(0 0 1), (0 1 0), (1 0 0)": {"HSE06": -28, "DD-r²SCAN": -33, "r²SCAN": -35}}, "meV_per_%_of_strain_under_uniaxial_stress": {"[1 1 0], [0 1 1], [1 0 1]": {"HSE06": -75, "DD-r²SCAN": -77, "r²SCAN": -77}, "[1 -1 0], [1 0 -1], [0 1 -1]": {"HSE06": 48, "DD-r²SCAN": 45, "r²SCAN": 42}}}}], "agreement_of_the_methods": "Each of the defect's volumes and slopes has 3 methods. Of the 5 that aren't close to zero, they agree on every sign, and their range is a median 11% of the largest size.", "series_in_HSE06": {"hydrostatic_pressure": {"volume_change_%": [-1.5, 0.0, 1.5], "pressure_GPa": [1.13, 0.0, -1.04], "band_gap_eV": [0.796, 0.74, 0.686], "charge_+2": {"change_in_formation_energy_meV": [30, 0, -32], "the_same_at_the_conduction_band_meV": [141, 0, -141], "mean_distance_from_S_to_its_3_nearest_Ge_Å": [2.38, 2.391, 2.403]}}, "biaxial_strain_on_(0 0 1)_unless_another_is_named": {"strain_%": [-2.0, -1.0, 0.0, 1.0, 2.0], "stress_GPa": [-3.05, -1.47, 0.0, 1.36, 2.62], "volume_change_per_unit_strain": 1.3, "band_gap_eV": [0.715, 0.735, 0.74, 0.598, 0.45], "rise_of_the_valence_top_beyond_its_mean_slope_meV": [101, 48, 0, 91, 179], "what_spin–orbit_coupling_would_add_to_that_rise_meV": [1, 0, 0, -35, -54], "charge_+2": {"change_in_formation_energy_meV": [224, 116, 0, 147, 275], "the_same_at_the_conduction_band_meV": [173, 105, 0, -138, -306], "mean_distance_from_S_to_its_3_nearest_Ge_Å": [2.372, 2.381, 2.391, 2.401, 2.412]}}, "uniaxial_stress_along_[1 1 0]_unless_another_is_named": {"strain_%": [-1.0, 0.0, 1.0], "stress_GPa": [-1.42, 0.0, 1.35], "volume_change_per_unit_strain": 0.64, "band_gap_eV": [0.639, 0.74, 0.616], "rise_of_the_valence_top_beyond_its_mean_slope_meV": [68, 0, 44], "what_spin–orbit_coupling_would_add_to_that_rise_meV": [-27, 0, -12], "charge_+2": {"direction": ["[1 -1 0]", null, "[1 1 0]"], "change_in_formation_energy_meV": [85, 0, 9], "the_same_at_the_conduction_band_meV": [-118, 0, -240], "mean_distance_from_S_to_its_3_nearest_Ge_Å": [2.384, 2.391, 2.394]}}}, "run_times": ["HSE06 relaxation and search for lower states of the perfect supercell, in the DFT code (256 atoms): 84 s on one H200.", "HSE06 relaxation and search for lower states, in the DFT code (256 atoms): 100 s on one H100.", "HSE06 relaxations and searches for lower states under strain of the perfect supercell, in the DFT code, 4 runs (256 atoms): 146 to 266 s each on one H200.", "HSE06 relaxations and searches for lower states under strain, in the DFT code (256 atoms): 657 s on one H100.", "DD-r²SCAN relaxation and search for lower states of the perfect supercell, in the DFT code (256 atoms): 108 s on one H200.", "DD-r²SCAN relaxation and search for lower states, in the DFT code (256 atoms): 104 s on one H100.", "r²SCAN relaxation and search for lower states of the perfect supercell, in the DFT code (256 atoms): 252 s on 32 vCPUs (AMD EPYC).", "r²SCAN relaxation and search for lower states, in the DFT code (256 atoms): 483 s on 32 vCPUs (AMD EPYC 9755)."]}